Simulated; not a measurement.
{"series": "The 180° wall on (10-10), the zigzag inversion boundary IDB*, in AlN alloyed with In, in arrangement 1", "what_changes": "the share of its Al that is replaced", "about": "These values are gathered from the members' own records, and the series may have further members that aren't given here. A pair of members is compared in the methods that have both. The methods disagree on it if two put it in opposite orders, each by more than any stated margin, and it's otherwise too close to tell if one is within that margin. Signs are counted likewise. A percentage is null where the mean size is within the margin. Agreement between methods doesn't show that they're right.", "quantities": [{"quantity": "the wall's energy, in mJ/m²", "methods_and_checks": ["Plane-wave PAW DFT at 0 K in the DFT code. The structures are r²SCAN+rVV10's, and the other methods are single points on those, scaled to their own lattices. No directly measured wall energy was found to check these against."], "members": [{"member": "8.3%", "r²SCAN+rVV10": 245.0, "r²SCAN": 234.0, "PBEsol": 240.0, "LDA": 255.0, "HSE06": 236.0}, {"member": "25.0%", "r²SCAN+rVV10": 241.0, "r²SCAN": 228.0, "PBEsol": 234.0, "LDA": 250.0, "HSE06": 227.0}, {"member": "41.7%", "r²SCAN+rVV10": 258.0, "r²SCAN": 245.0, "PBEsol": 244.0, "LDA": 261.0, "HSE06": 239.0}, {"member": "58.3%", "r²SCAN+rVV10": 263.0, "r²SCAN": 249.0, "PBEsol": 243.0, "LDA": 260.0, "HSE06": 239.0}, {"member": "75.0%", "r²SCAN+rVV10": 252.0, "r²SCAN": 238.0, "PBEsol": 230.0, "LDA": 247.0, "HSE06": 228.0}, {"member": "91.7%", "r²SCAN+rVV10": 242.0, "r²SCAN": 228.0, "PBEsol": 217.0, "LDA": 234.0, "HSE06": 216.0}], "agreement": {"margin": 10.0, "all methods": {"on_each_member's_sign": {"agree": 6, "disagree": 0}, "on_each_pair's_order": {"agree": 3, "disagree": 0, "too_close_to_tell": 12}}, "r²SCAN against r²SCAN+rVV10": {"on_each_member's_sign": {"agree": 6, "disagree": 0}, "on_each_pair's_order": {"agree": 7, "disagree": 0, "too_close_to_tell": 8}, "mean_difference": -13.2, "mean_absolute_difference_as_percent_of_the_mean_size": 5.3, "mean_absolute_difference_in_changes_between_members_as_percent_of_their_mean_size": 11.5}, "PBEsol against r²SCAN+rVV10": {"on_each_member's_sign": {"agree": 6, "disagree": 0}, "on_each_pair's_order": {"agree": 3, "disagree": 0, "too_close_to_tell": 12}, "mean_difference": -15.5, "mean_absolute_difference_as_percent_of_the_mean_size": 6.2, "mean_absolute_difference_in_changes_between_members_as_percent_of_their_mean_size": 91.5}, "LDA against r²SCAN+rVV10": {"on_each_member's_sign": {"agree": 6, "disagree": 0}, "on_each_pair's_order": {"agree": 4, "disagree": 0, "too_close_to_tell": 11}, "mean_difference": 1.0, "mean_absolute_difference_as_percent_of_the_mean_size": 2.5, "mean_absolute_difference_in_changes_between_members_as_percent_of_their_mean_size": 83.6}, "HSE06 against r²SCAN+rVV10": {"on_each_member's_sign": {"agree": 6, "disagree": 0}, "on_each_pair's_order": {"agree": 5, "disagree": 0, "too_close_to_tell": 10}, "mean_difference": -19.3, "mean_absolute_difference_as_percent_of_the_mean_size": 7.7, "mean_absolute_difference_in_changes_between_members_as_percent_of_their_mean_size": 72.7}}}, {"quantity": "the mean barrier to one step of the wall, in mJ/m²", "methods_and_checks": ["Plane-wave PAW DFT at 0 K in the DFT code. The structures are r²SCAN+rVV10's, and the other methods are single points on those, scaled to their own lattices. These barriers are for a periodic cell, and none has been checked against a measurement. In AlN eight defects' effects on one changed by 100% of their mean size, on average, in a cell of twice the area. The wall was held flat, so that all the rows of atoms in one plane reverse together. A wall that moves row by row meets lower barriers."], "members": [{"member": "8.3%", "r²SCAN+rVV10": 584.0, "r²SCAN": 583.0, "PBEsol": 536.0, "LDA": 564.0, "HSE06": 578.0}, {"member": "25.0%", "r²SCAN+rVV10": 556.0, "r²SCAN": 554.0, "PBEsol": 513.0, "LDA": 540.0, "HSE06": 553.0}, {"member": "41.7%", "note": "Band 2 didn't fully converge, and the largest force at its top is 0.02 eV/Å.", "r²SCAN+rVV10": 526.0, "r²SCAN": 523.0, "PBEsol": 491.0, "LDA": 516.0, "HSE06": 523.0}, {"member": "58.3%", "note": "Band 3 didn't fully converge, and the largest force at its top is 0.04 eV/Å.", "r²SCAN+rVV10": 512.0, "r²SCAN": 510.0, "PBEsol": 478.0, "LDA": 502.0, "HSE06": 512.0}, {"member": "75.0%", "r²SCAN+rVV10": 461.0, "r²SCAN": 460.0, "PBEsol": 430.0, "LDA": 453.0, "HSE06": 465.0}, {"member": "91.7%", "r²SCAN+rVV10": 410.0, "r²SCAN": 409.0, "PBEsol": 388.0, "LDA": 409.0, "HSE06": 415.0}], "agreement": {"margin": 10.0, "all methods": {"on_each_member's_sign": {"agree": 6, "disagree": 0}, "on_each_pair's_order": {"agree": 15, "disagree": 0}}, "r²SCAN against r²SCAN+rVV10": {"on_each_member's_sign": {"agree": 6, "disagree": 0}, "on_each_pair's_order": {"agree": 15, "disagree": 0}, "mean_difference": -1.67, "mean_absolute_difference_as_percent_of_the_mean_size": 0.3, "mean_absolute_difference_in_changes_between_members_as_percent_of_their_mean_size": 1.2}, "PBEsol against r²SCAN+rVV10": {"on_each_member's_sign": {"agree": 6, "disagree": 0}, "on_each_pair's_order": {"agree": 15, "disagree": 0}, "mean_difference": -35.5, "mean_absolute_difference_as_percent_of_the_mean_size": 7.0, "mean_absolute_difference_in_changes_between_members_as_percent_of_their_mean_size": 14.3}, "LDA against r²SCAN+rVV10": {"on_each_member's_sign": {"agree": 6, "disagree": 0}, "on_each_pair's_order": {"agree": 15, "disagree": 0}, "mean_difference": -10.8, "mean_absolute_difference_as_percent_of_the_mean_size": 2.1, "mean_absolute_difference_in_changes_between_members_as_percent_of_their_mean_size": 10.2}, "HSE06 against r²SCAN+rVV10": {"on_each_member's_sign": {"agree": 6, "disagree": 0}, "on_each_pair's_order": {"agree": 15, "disagree": 0}, "mean_difference": -0.5, "mean_absolute_difference_as_percent_of_the_mean_size": 0.7, "mean_absolute_difference_in_changes_between_members_as_percent_of_their_mean_size": 6.8}}}]}